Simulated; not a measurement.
{"formula": "Rh3S8", "space_group": "P2_1/c", "property": "Bader charges", "method": {"name": "r²SCAN, with Bader's analysis of the density", "program": "our DFT code", "known_error": "In our tests on over 100 crystals, our DFT code's and VASP's mean charges of an element differed by 0.01 e in the median, and by about 0.3 e at most, in perchlorates, where our DFT code's match a calculation with all the electrons."}, "notes": ["A Bader charge is not an oxidation state: in a salt it's usually smaller, and in an alloy it also counts how the atoms share the space.", "Our own script averages the atoms' charges, and gives any maximum of the density on a bond between two like atoms of a non-metal or metalloid to those atoms.", "Electrons between the atoms, as in an electride, count as an atom's unless the density has a maximum there."], "structure": {"cell": {"a": 5.681, "b": 5.684, "c": 12.677, "beta": 115.95}, "sites": [["Rh", "2a", 0, 0, 0], ["Rh", "4e", 0.2439, 0.0121, 0.7491], ["S", "4e", 0.1569, 0.1085, 0.5521], ["S", "4e", 0.1935, 0.1001, 0.303], ["S", "4e", 0.302, 0.6106, 0.6958], ["S", "4e", 0.3397, 0.6, 0.4453]], "relaxed_in": "r²SCAN", "starting_structure": "a guess, made by putting other elements into another crystal's structure, and relaxing or resizing it with learned potentials"}, "values": {"mean_charges_e": {"Rh": 0.54, "S": -0.2}, "mean_basin_volumes_Å3": {"Rh": 14.2, "S": 17.7}}, "ground_state": {"method": "r²SCAN", "program": "our DFT code", "energy_above_hull_meV_per_atom": 0, "magnetic_order": "none"}, "notes_on_the_results": {"notes": ["The remaining notes are on the crystal's structure and ground state.", "The ground state's Fermi level lies about 0.3 eV above a gap of about 0.5 eV, with 2 electrons between them for every 22 atoms."]}, "run_times": {"this_property": ["Our DFT code, r²SCAN single point with Bader charges (22 atoms, 252 k-points): 24 s on 16 vCPUs (Intel Xeon)."]}}